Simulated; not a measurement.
{"formula": "Ag2ZnSnTe4", "space_group": "I-42m", "property": "band gap", "method": {"name": "HSE06, without phonons or spin–orbit coupling, but for the values that name the coupling", "program": "dft", "known_error": "In our tests on 80 compounds of Cu or Ag, HSE06 missed the measured gap by 0.35 eV on average, and was usually too narrow."}, "notes": ["The change that spin–orbit coupling makes to the gap is from HSE06 made self-consistent with it.", "The remaining notes are on the crystal's structure and ground state.", "r²SCAN+rVV10 puts Cu's and Ag's filled d levels too high, so such a compound's gap is typically 0.6 to 1.1 eV too narrow, and can close."], "caution": "Some of these results are doubtful; see the notes after them.", "structure": {"cell": {"a": 6.231, "c": 13.017}, "sites": [["Ag", "4d", 0, 0.5, 0.25], ["Zn", "2a", 0, 0, 0], ["Sn", "2b", 0, 0, 0.5], ["Te", "8i", 0.2593, 0.2593, 0.3765]], "relaxed_in": "r²SCAN+rVV10", "starting_structure": "a guess, made by putting other elements into a structure that a learned potential had relaxed, and scaling its cell"}, "values": {"band_gap_eV": 0.42, "gap_type": "direct", "valence_top_at": "Γ", "conduction_bottom_at": "Γ", "least_direct_gap_eV": 0.42, "band_gap_with_spin_orbit_eV": 0.17, "least_direct_gap_with_spin_orbit_eV": 0.17}, "ground_state": {"method": "r²SCAN+rVV10", "program": "dft", "energy_above_hull_meV_per_atom": 37, "band_gap_eV": 0.0, "band_gap_with_spin_orbit_eV": 0.0, "magnetic_order": "none"}, "notes_on_the_results": {"notes": ["In so narrow a gap the coupling may have inverted the bands, which this calculation doesn't check."]}, "run_times": {"this_property": ["HSE06 single point with band energies, 4 runs (8 atoms): from 27 s (32 k-points, bands at 2 k-points) to 43 s (75 k-points, bands at 3 k-points) on 16 vCPUs (AMD EPYC), summing to 2.3 min.", "HSE06 single point, 2 runs (8 atoms): 40 s (32 k-points) and 51 s (75 k-points) on 16 vCPUs (AMD EPYC).", "HSE06+SOC single point with band energies, 3 runs (8 atoms, 75 k-points): from 4.3 min (bands at 2 k-points) to 4.7 min (bands at 3 k-points) on 32 vCPUs (AMD EPYC), summing to 13 min.", "Together these used 8.2 vCPU-hours."]}}